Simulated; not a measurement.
{"formula": "ZrV2P", "space_group": "Cmcm", "property": "magnetic ground state among collinear orders", "method": {"name": "r²SCAN", "program": "dft", "known_error": "On metals of V to Ni other than oxides and halides in our tests, it told rightly whether a magnet has a net moment or is an antiferromagnet in 82 of 96, made strong magnets' net moments 14% too large on average, and gave moments to 13 of 22 that have no magnetic order. Its competing phases and elements may have used any of our builds. Put on one zero, their energies agreed within 0.13 meV per atom in nine of ten, but about one magnetic run in fifty ended in another state."}, "values": {"magnetic_order": "none", "kind_of_order_is_decided_in_this_method": true, "net_moment_μB_per_formula_unit": 0.0}, "structure": {"cell": {"a": 3.38, "b": 9.637, "c": 7.447}, "sites": [["Zr", "4c", 0, 0.0391, 0.25], ["V", "8f", 0, 0.3423, 0.0524], ["P", "4c", 0, 0.7553, 0.25]], "relaxed_in": "r²SCAN", "starting_structure": "a guess, made by putting other elements into a known structure and scaling its cell"}, "ground_state": {"method": "r²SCAN", "program": "dft", "energy_above_hull_meV_per_atom": 45}, "notes_on_the_results": {"notes": ["No lower state came from starting with parallel or opposed spins."]}}